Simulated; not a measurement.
{"material": "a (111) superlattice of perovskite SrTiO₃ and CaTiO₃, with 1 and 1 planes of cations in turn, stress-free", "wanted": "its energy against competing phases", "series": ["a (111) superlattice of perovskite SrTiO₃ and another oxide, with 1 and 1 planes of cations in turn, stress-free: that oxide changes", "a (hkl) superlattice of perovskite SrTiO₃ and CaTiO₃, with 1 and 1 planes of cations in turn, stress-free: the layers' plane changes", "a (111) superlattice of perovskite SrTiO₃ and CaTiO₃, stress-free: the number of planes of each changes"], "method": "Plane-wave PAW DFT in VASP 6.6.1 (a patched build, r10), at 0 K and without spin, in a neutral periodic cell, Sr₄Ca₄Ti₈O₂₄. It has a cutoff of 600 eV, mostly the GW potentials, a correction for Pulay stress, and 8 k-points, moved a quarter of a step off Γ. The learned potential PET-MAD searched for distortions from 34 shaken starts, and PBEsol relaxed its lowest minimum. Each functional relaxed the atoms and the lattice itself, and went on downhill wherever a vibration at Γ was unstable, alone or with a strain, whose stiffness was taken from the learned potential. So only distortions with this cell's period were tried. Each other phase has its own search and relaxations, in a cell and on a k-mesh of its own. HSE06's energies are for the r²SCAN+rVV10 structures, as PBEsol's on a fine k-mesh plus the hybrid's change from it on a coarse one.", "definitions": "A formula unit is that of the undoped host, SrTiO₃, with its share of any added or missing atoms. Energies have no zero-point or thermal part, and no surfaces. A cell's framework is the bonds of the cations on Ti's sites, up to 1.3 times each one's mean length. The cell counts as its phase while it keeps most of the ideal framework's bonds, gains few others, and keeps roughly its shape, so it may be tilted, distorted, or rebuilt around a dopant. Coordinations are Hoppe's effective ones. Other compounds of these elements, which weren't tried, may lie lower.", "known_errors": ["These energies have no check against measurements for such oxides.", "No superlattice has a check against measurements.", "In four cases, finer k-meshes moved these energies by up to 1.5 meV per formula unit (6% of that difference), and HSE06's by up to 4 meV (1% of that one).", "The learned potential slightly favours polar forms. Of the first 135 cells that were searched again from another seed, two ended lower, by 1 and 4 meV per formula unit. "], "a_formula_unit_could_split_into": {"perovskite SrTiO₃": 0.5, "perovskite CaTiO₃": 0.5}, "its energy over the compounds into which it could split, in meV per formula unit": {"r²SCAN+rVV10": 73.2, "PBEsol": 62.5, "LDA": 67.8, "HSE06": 65.8, "methods_agree_on_the_sign": "yes"}, "each_phase_in_r²SCAN+rVV10": {"perovskite": {"space_group": "Pmn2_1", "a_b_c_A": [3.861, 3.861, 3.849], "volume_per_formula_unit_A3": 57.36, "mean_bond_A_and_coordination": {"Sr": [2.663, 10.3], "Ca": [2.536, 8.3], "Ti": [1.952, 5.9]}, "framework's_bonds": {"ideal": 48, "lost": 0, "new": 0}, "largest_shift_from_an_ideal_site_A": 0.39, "HSE06_gap_eV": 3.8}, "perovskite SrTiO₃": {"space_group": "Cc", "a_b_c_A": [3.899, 3.899, 3.894], "volume_per_formula_unit_A3": 59.2, "mean_bond_A_and_coordination": {"Sr": [2.743, 11.7], "Ti": [1.949, 5.9]}, "framework's_bonds": {"ideal": 24, "lost": 0, "new": 0}, "largest_shift_from_an_ideal_site_A": 0.13, "HSE06_gap_eV": 3.49}, "perovskite CaTiO₃": {"space_group": "Pnma", "a_b_c_A": [3.813, 3.813, 3.802], "volume_per_formula_unit_A3": 55.25, "mean_bond_A_and_coordination": {"Ca": [2.462, 7.7], "Ti": [1.953, 6.0]}, "framework's_bonds": {"ideal": 24, "lost": 0, "new": 0}, "largest_shift_from_an_ideal_site_A": 0.44, "HSE06_gap_eV": 3.97}}, "run_times": ["a search with the learned potential PET-MAD, 3 runs (20 to 40 atoms): 93 to 166 s each on 16 vCPUs (AMD EPYC).", "PBEsol relaxation in VASP, 2 runs (40 atoms): 351 to 456 s each on 32 vCPUs (AMD EPYC).", "PBEsol forces on displaced atoms in VASP, 3 runs (40 atoms): 1,211 to 1,451 s each on 32 vCPUs (AMD EPYC).", "r²SCAN+rVV10 relaxation in VASP (40 atoms): 1,318 s on 32 vCPUs (AMD EPYC).", "PBEsol permittivity and Born charges by perturbation theory in VASP, 2 runs (40 atoms): 2,157 to 2,302 s each on 32 vCPUs (AMD EPYC, Intel Xeon).", "r²SCAN+rVV10 forces on displaced atoms in VASP, 4 runs (40 atoms): 821 to 1,241 s each on 32 vCPUs (AMD EPYC, Intel Xeon).", "r²SCAN+rVV10 relaxation under constant forces in VASP, 5 runs (40 atoms): 707 to 2,208 s each on 32 vCPUs (AMD EPYC, Intel Xeon).", "r²SCAN+rVV10 levels on a fine mesh in VASP (40 atoms): 682 s on 32 vCPUs (Intel Xeon).", "PBEsol relaxation under constant forces in VASP, 3 runs (40 atoms): 359 to 1,294 s each on 32 vCPUs (AMD EPYC, Intel Xeon).", "PBEsol levels on a fine mesh in VASP, 2 runs (40 atoms): 558 to 644 s each on 32 vCPUs (AMD EPYC).", "LDA relaxation in VASP (40 atoms): 769 s on 32 vCPUs (AMD EPYC).", "LDA forces on displaced atoms in VASP, 2 runs (40 atoms): 338 to 1,347 s each on 32 vCPUs (AMD EPYC).", "LDA permittivity and Born charges by perturbation theory in VASP (40 atoms): 1,705 s on 32 vCPUs (Intel Xeon).", "LDA relaxation under constant forces in VASP, 2 runs (40 atoms): 406 to 423 s each on 32 vCPUs (AMD EPYC, Intel Xeon).", "LDA levels on a fine mesh in VASP (40 atoms): 546 s on 32 vCPUs (AMD EPYC).", "HSE06 single point in VASP, 3 runs (20 to 40 atoms): 371 to 767 s each on 32 vCPUs (AMD EPYC).", "dielectric-dependent hybrid single point in VASP (40 atoms): 913 s on 32 vCPUs (AMD EPYC).", "PBEsol relaxation in VASP, 4 runs (20 atoms): 103 to 316 s each on 16 vCPUs (AMD EPYC, Intel Xeon).", "PBEsol forces on displaced atoms in VASP, 4 runs (20 atoms): 582 to 1,289 s each on 16 vCPUs (AMD EPYC).", "r²SCAN+rVV10 relaxation in VASP, 3 runs (20 atoms): 293 to 1,237 s each on 16 vCPUs (AMD EPYC).", "PBEsol permittivity and Born charges by perturbation theory in VASP, 2 runs (20 atoms): 872 to 1,308 s each on 16 vCPUs (AMD EPYC).", "r²SCAN+rVV10 forces on displaced atoms in VASP, 6 runs (20 atoms): 498 to 1,066 s each on 16 vCPUs (AMD EPYC, Intel Xeon).", "LDA relaxation in VASP, 2 runs (20 atoms): 141 to 856 s each on 16 vCPUs (AMD EPYC).", "LDA forces on displaced atoms in VASP, 4 runs (20 atoms): 135 to 623 s each on 16 vCPUs (AMD EPYC).", "PBEsol levels on a fine mesh in VASP, 2 runs (20 atoms): 107 to 176 s each on 16 vCPUs (AMD EPYC, Intel Xeon)."]}